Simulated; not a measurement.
{"material": "I4/mcm Hf₂Si(001) on Fm-3m KCl(100)", "family": "metals on semiconductors and insulators", "design": {"substrate": "KCl", "film": "Hf2Si", "fit": 1}, "method": "One abrupt interface between two stoichiometric slabs in vacuum, at 0 K, with the film strained to the substrate. Each crystal was relaxed beforehand in r²SCAN+rVV10 in VASP. The learned potential PET-MAD ranked its faces and endings, and with D3 chose the arrangement, and but for a ferromagnet set the film's thinning and inner displacements and each slab's far face, which DFT holds as they are. r²SCAN+rVV10 in our DFT code (PAW, 480 eV, dipole correction) relaxed up to 6 Å on each side of the interface, and the same atoms of each slab alone, for up to three pairs of endings. The values are those of the pair with the highest work of separation less what its two cuts cost in the potential. Band edges are those of the unstrained bulk crystals in HSE06, plus any spin–orbit shift from r²SCAN in VASP, lined up by the atoms' potentials in each slab's middle, and followed to the interface along any field there.", "check_against_measurements": {"summary": "The barriers were compared with published measurements on 249 pairs, whatever face was measured and with a pair's two barriers related by its measured gap, and were 0.45 eV off for electrons and 0.53 for holes (root mean square), with the largest misses on wide gaps. Their differences between two substrates under one metal beat predicting none, though for electrons only narrowly without the gaps of over 5 eV, but those between two metals on one substrate didn't: they were 0.44 eV off against 0.38, though 70% of those measured at 0.2 eV or more had the right sign. The works were compared with those of 62 pairs, mostly from liquid drops on ceramics or glass and then raised by 28% (the median by which the solid metals' calculated surface energies exceed their liquids' measured surface tensions), and were 0.76 J/m² too high on average, most of all on nitrides, SiC and diamond, and their differences were worse than predicting none (1.04 against 0.54 J/m²). The dipole is unchecked. Where two metals' barriers were calculated to differ by 0.65 eV or more, the measured difference was typically a third of that, so a ranking of metals is the calculation's, and may not hold in real contacts. The 25 electron barriers that were calculated at 0.6 eV or less, with 1.5 eV or more for holes, were 0.5 eV too low on average. About a fifth of the library was added after this comparison: most of its magnets, ordered alloys and semimetals, every crystal of over 24 atoms, and those with Pr, Nd or a noble gas. Eleven electron barriers with those metals, seven of them Cr's, were then 0.77 eV off, or 0.43 without Cr on BN, which was 2.2 eV too low. Three more were stopped unfinished.", "properties": {"electron barrier": {"bar": "missed, with an error in a change of substrate of 0.63 eV, against a bar of 0.40 and 1.31 for predicting no change", "least_change_taken_as_resolved": "0.65 eV"}, "hole barrier": {"bar": "missed, with an error in a change of substrate of 0.80 eV, against a bar of 0.40 and 1.71 for predicting no change", "least_change_taken_as_resolved": "0.8 eV"}}, "failed": {"a barrier's change between two metals on one substrate": "an error of 0.44 eV, against a bar of 0.40 and 0.38 for predicting no change", "work of separation": "an error in a change of 1.04 J/m², against a bar of 0.45 and 0.54 for predicting no change"}}, "known_limit": "Against measurements of liquid metals on crystals with a gap, this method's works of separation did worse than predicting no change. They are those of ideal, clean faces, and can be many times the measured ones, above all on diamond, SiC and nitrides. Where a line on other endings gives only their values, their warnings weren't printed. Such an ending may have a field, charge in its bands, next to no gap or rearranged atoms, as about half of those in a test of junctions did. Our DFT code often warns that a k-mesh, which is shifted off Γ, lacks the crystal's symmetry. For 107 bulk crystals with that warning, the HSE06 gaps were within 0.1 eV of VASP's. Its effect on the slabs is untested.", "warnings": ["Nothing tests whether the two crystals would react, or whether this interface could be grown. Other faces, endings or oxygen contents can give very different values."], "substrate": {"formula": "KCl", "space_group": "Fm-3m", "lattice_lengths_A": [6.24, 6.24, 6.24], "face": "(100)", "cells_in_the_ending": 1, "outer_planes_before_relaxing": "KCl, KCl at 3.1 Å", "hse06_gap_eV": 6.59, "spin_orbit_coupling_included": false, "bare_ionisation_energy_eV": 7.08, "bare_electron_affinity_eV": 0.49}, "film": {"formula": "Hf2Si", "space_group": "I4/mcm", "lattice_lengths_A": [6.538, 6.538, 5.157], "face": "(001)", "cells_in_the_ending": 1, "outer_planes_before_relaxing": "Hf₄, Si₂ at 1.3 Å, Hf₄ at 2.6 Å", "bare_work_function_eV": 4.4}, "fit": "1 cell of Hf₂Si(001) on 2 of KCl(100), with [010] along [001], in 38.9 Å² and 54 atoms; the film is strained by −4.5% and −4.5% in the plane and +3.4% along its normal", "values": {"electron_barrier_eV": 0.98, "hole_barrier_eV": 5.62, "work_of_separation_J_per_m2": 0.47, "shortest_distance_across_A": 2.81, "interface_dipole_eV": 2.93}, "standard_errors": {}, "definitions": {"electron_barrier_eV": "The substrate's conduction edge less the Fermi level.", "hole_barrier_eV": "The Fermi level less the substrate's valence edge.", "work_of_separation_J_per_m2": "The energy to part the interface into two relaxed slabs, with the film still strained.", "shortest_distance_across_A": "The shortest distance between an atom of the substrate and one of the film.", "interface_dipole_eV": "How far joining raises the film's levels against the substrate's, from where a common vacuum level puts them."}, "search": ["the learned potential PET-MAD, with D3's dispersion, relaxed 30 placings of 3 pairs of endings, and has a work of separation of 0.49 J/m² for this one", "KCl ends, before relaxing and in one cell of its face, in KCl, KCl at 3.1 Å", "Hf₂Si ends, before relaxing and in one cell of its face, in Hf₄, Si₂ at 1.3 Å, Hf₄ at 2.6 Å"], "other_endings": ["in the same DFT with Hf₂Si ending in Si₂, Hf₄ at 1.3 Å, Si₂ at 2.6 Å, which ranks 0.12 J/m² behind: electron barrier 2.76 eV, hole barrier 3.83 eV, dipole +1.61 eV and work of separation 0.36 J/m²", "in the same DFT with Hf₂Si ending in Si, Hf₄ at 1.3 Å, Si₂ at 2.6 Å, which ranks 0.15 J/m² behind: electron barrier 1.07 eV, hole barrier 5.52 eV, dipole +2.97 eV and work of separation 0.27 J/m²"], "bonding": "shortest distance across 2.81 Å (Hf–Cl, the film's atom first); contacts within 1.17 times their covalent radii and 0.7 Å of both atoms' shortest: Hf–Cl 5.1 per nm² at 2.81 Å, Hf–K 5.1 per nm² at 3.38–3.39 Å", "structure": {"cell_A": [[4.413, 4.413, 0.0], [-4.413, 4.413, 0.0], [0.0, 0.0, 44.8]], "symbols": "K Cl K Cl K Cl K Cl K Cl K Cl K Cl K Cl K Cl K Cl K Cl K Cl Si Si Hf Hf Hf Hf Si Si Hf Hf Hf Hf Si Si Hf Hf Hf Hf Si Si Hf Hf Hf Hf Si Si Hf Hf Hf Hf", "substrate_atoms": 24, "positions_from_the_learned_potential_A": [[2.21, 2.21, 7.11], [4.41, 4.41, 7.08], [-4.41, 4.42, 10.2], [2.21, 2.21, 10.2], [2.21, 2.21, 13.32], [0.0, 0.0, 13.32], [0.0, 0.0, 16.44], [2.21, 2.21, 16.44], [-2.24, 6.54, 19.52], [4.34, 4.38, 19.59], [4.16, 4.35, 22.59], [-2.27, 6.29, 22.85], [-2.21, 2.21, 7.11], [-0.0, 4.41, 7.08], [0.01, 4.42, 10.2], [-2.2, 2.21, 10.2], [2.21, 6.62, 13.32], [-0.0, 4.41, 13.32], [0.0, 4.41, 16.44], [2.21, 6.62, 16.44], [-2.23, 2.24, 19.52], [0.03, 4.39, 19.6], [0.16, 4.38, 22.6], [-2.24, 2.44, 22.84], [-0.09, 6.55, 37.72], [-0.09, 2.14, 37.72], [0.64, 4.35, 36.5], [3.58, 4.35, 36.5], [-2.3, 2.87, 36.5], [-2.3, 5.82, 36.5], [-0.09, 2.14, 35.14], [-0.09, 6.55, 35.15], [-3.69, 4.35, 33.81], [-0.91, 4.35, 33.8], [2.11, 2.96, 33.8], [2.11, 5.73, 33.81], [-0.09, 6.55, 32.45], [-0.09, 2.14, 32.46], [0.73, 4.34, 31.13], [3.5, 4.35, 31.12], [-2.3, 2.96, 31.12], [-2.3, 5.73, 31.12], [-0.09, 2.14, 29.8], [-0.09, 6.55, 29.8], [-3.69, 4.35, 28.45], [-0.91, 4.35, 28.46], [2.12, 2.95, 28.46], [2.12, 5.74, 28.45], [-0.09, 6.55, 27.11], [-0.09, 2.14, 27.11], [0.69, 4.35, 25.95], [3.54, 4.35, 25.94], [-2.3, 2.82, 25.59], [-2.3, 5.87, 25.6]], "relaxed_positions_A": [[2.21, 2.21, 7.11], [4.41, 4.41, 7.08], [-4.41, 4.42, 10.2], [2.21, 2.21, 10.2], [2.21, 2.21, 13.32], [0.0, 0.0, 13.32], [0.0, 0.0, 16.44], [2.21, 2.21, 16.44], [-2.24, 6.52, 19.59], [4.31, 4.39, 19.55], [4.11, 4.36, 22.61], [-2.28, 6.24, 22.77], [-2.21, 2.21, 7.11], [-0.0, 4.41, 7.08], [0.01, 4.42, 10.2], [-2.2, 2.21, 10.2], [2.21, 6.62, 13.32], [0.0, 4.41, 13.32], [0.0, 4.41, 16.44], [2.21, 6.62, 16.44], [-2.24, 2.26, 19.59], [0.04, 4.39, 19.55], [0.17, 4.37, 22.61], [-2.27, 2.47, 22.77], [-0.09, 6.55, 37.72], [-0.09, 2.15, 37.72], [0.65, 4.35, 36.5], [3.59, 4.35, 36.51], [-2.29, 2.88, 36.51], [-2.29, 5.82, 36.51], [-0.09, 2.14, 35.15], [-0.09, 6.55, 35.15], [-3.68, 4.35, 33.81], [-0.9, 4.35, 33.81], [2.12, 2.96, 33.81], [2.12, 5.74, 33.81], [-0.09, 6.55, 32.46], [-0.09, 2.14, 32.47], [0.74, 4.35, 31.13], [3.51, 4.35, 31.13], [-2.29, 2.96, 31.13], [-2.29, 5.74, 31.13], [-0.09, 2.14, 29.79], [-0.08, 6.55, 29.8], [-3.68, 4.35, 28.48], [-0.9, 4.35, 28.48], [2.12, 2.94, 28.44], [2.12, 5.75, 28.44], [-0.08, 6.55, 27.11], [-0.08, 2.14, 27.11], [0.7, 4.35, 25.96], [3.54, 4.35, 25.95], [-2.29, 2.8, 25.56], [-2.29, 5.9, 25.56]], "largest_force_eV_per_A": 0.028}, "run_times": ["structure search with the learned potential PET-MAD and D3 (54 atoms): 146 s on 16 vCPUs (AMD EPYC).", "r²SCAN+rVV10 potentials and edges of a bulk crystal in our DFT code (2 atoms): 8 s on 16 vCPUs (AMD EPYC).", "HSE06 band edges of a bulk crystal in our DFT code (2 atoms): 7 s on 16 vCPUs (AMD EPYC).", "r²SCAN+rVV10 relaxation of a slab in our DFT code, 7 runs (24 to 54 atoms): 23 to 431 s each on 16 vCPUs (AMD EPYC, Intel Xeon).", "r²SCAN+rVV10 single point of a slab in our DFT code, 7 runs (24 to 54 atoms): 30 to 177 s each on 16 vCPUs (AMD EPYC, Intel Xeon)."]}